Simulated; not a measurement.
{"formula": "Ca2TaN3", "space_group": "Cmce", "property": "orbital make-up of the electronic states", "method": {"name": "r²SCAN, with Löwdin's projections of the states", "program": "our DFT code", "known_error": "In our tests on 61 crystals, our DFT code and VASP agreed within 0.05 eV on a centre and 1 point on a share nine times in ten, but another choice of orbitals often changes a share by 10 to 60% of itself, and typically moves a centre by 0.1 eV, or by 0.3 for an early metal's d and 0.7 for a metal's p."}, "notes": ["Our DFT code projects the states on free atoms' orbitals, made orthogonal by Löwdin's method, and our own script averages over energy, so counts and shares are approximate.", "A shell's centre is the mean energy of the middle 80% of its filled states, over all its element's atoms, and its marks are the means around their 10% and 90% points. Its count includes its share of the bonds, so a formally empty shell has one too.", "What a shell has below the lowest energy that is counted, as in the 2s bands of N, O and F, is left out, so its count can be short.", "Energies are from the valence-band top, and states are counted down to −12 eV. A shell may have gaps between its marks, so its centre is a mean and needn't be a level. Weight in a distant band can pull a mark far out, and the centre too.", "The shares of the highest filled and the lowest empty state are means over any states that are degenerate with them. Those within 0.3 eV can differ, since a flatter band nearby can outweigh that state.", "The rest of the states lies in shells that aren't named, such as most elements' outer s, or in no orbital, as between the atoms. Most metals' empty p shells aren't projected on, so their neighbours' counts and shares take in part of that weight.", "The empty d shell of Ca is projected on for the shares, and not for the counts.", "The d shell of Ca is wide enough to take in part of the neighbours' states, so its weight in the filled states can be too high.", "These states are calculated without spin–orbit coupling, which would split Ta 5d.", "The remaining notes are on the crystal's structure and ground state.", "The gap in r²SCAN is typically 20 to 30% too narrow, by our tests."], "caution": "The crystal's structure or ground state is in some doubt; see the notes after the results.", "structure": {"cell": {"a": 5.803, "b": 11.084, "c": 11.65}, "sites": [["Ca", "8f", 0, 0.0371, 0.1463], ["Ca", "8f", 0, 0.1274, 0.5794], ["Ta", "8f", 0, 0.2522, 0.3414], ["N", "8e", 0.25, 0.3197, 0.25], ["N", "8f", 0, 0.0793, 0.363], ["N", "8f", 0, 0.1578, 0.9794]], "relaxed_in": "r²SCAN", "starting_structure": "a guess, made by putting other elements into a known structure and scaling its cell"}, "values": {"filled_shells": {"Ta 5d": {"electrons_per_atom": 2.9, "centre_eV": -3.14, "lower_mark_eV": -4.2, "upper_mark_eV": -1.5}, "N 2p": {"electrons_per_atom": 4.4, "centre_eV": -2.06, "lower_mark_eV": -4.0, "upper_mark_eV": -0.8}}, "shares_within_0.3_eV_of_the_valence_band_top_percent": {"N 2p": 91, "Ca 3d": 5, "Ta 5d": 1, "the rest": 3}, "shares_within_0.3_eV_of_the_conduction_band_bottom_percent": {"Ta 5d": 39, "Ca 3d": 22, "N 2p": 13, "the rest": 26}, "shares_of_the_highest_filled_state_percent": {"N 2p": 95, "Ca 3d": 2, "Ta 5d": 1, "the rest": 2}, "shares_of_the_lowest_empty_state_percent": {"Ta 5d": 34, "Ca 3d": 23, "N 2p": 10, "the rest": 34}}, "ground_state": {"method": "r²SCAN", "program": "our DFT code", "energy_above_hull_meV_per_atom": 108, "magnetic_order": "none"}, "notes_on_the_results": {"notes": ["The remaining notes are on the crystal's structure and ground state.", "The crystal's relaxation moved far from the starting structure.", "The crystal lies 108 meV per atom above another structure of this formula, one built by analogy with a form of Mg₂TaN₃, in space group Cmc2_1."]}, "run_times": {"this_property": ["Our DFT code, r²SCAN single point with density of states, 2 runs (24 atoms, 75 k-points, 605-point k-mesh for the density of states): 36 to 39 s each on 16 vCPUs (AMD EPYC).", "Of these, the runs added for the analysis of the shells (methods run: r²SCAN) used 9.6 vCPU-minutes.", "Of these, the runs added for the analysis of the band edges (methods run: r²SCAN) used 10 vCPU-minutes.", "A calculation may also rest on runs that weren't added for it."]}}